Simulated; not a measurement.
{"series": "Ordered monolayers: R = octadecyl; Si(111), with one OH on each top Si atom; 3.13 molecules per nm²", "what_changes": "the head", "about": "These values are gathered from the members' own records, and the series may have further members that aren't given here. A pair of members is compared in the methods that have both. The methods disagree on it if two put it in opposite orders, each by more than any stated margin, and it's otherwise too close to tell if one is within that margin. Signs are counted likewise. A percentage is null where the mean size is within the margin. Agreement between methods doesn't show that they're right.", "quantities": [{"quantity": "the energy of the equation, per molecule, in eV", "methods_and_checks": ["Plane-wave PAW DFT in VASP 6.6.1, at 0 K with no vibrations. rev-vdW-DF2 relaxed the structures, and r²SCAN+rVV10, optB88-vdW and BEEF-vdW are single points on those. These calculations missed our marks against measured monolayers, as their changes of work function are off by 69 to 87%, mostly too negative, and their energies are unchecked. A second, harder search of 55 random layers found a packing over 0.1 eV lower for 3 of them, by up to 0.3 eV (16%). It moved their changes of work function, which depend strongly on the packing, by about 0.14 eV (12%) on average, and by up to 1.6 eV."], "members": [{"member": "O–H* + R–Si(OH)₃ → O–Si(OH)₂R* + H₂O", "rev-vdW-DF2": -2.44, "r²SCAN+rVV10": -2.44, "optB88-vdW": -3.13, "BEEF-vdW": -1.8}, {"member": "O–H* + R–SiMe₂(NMe₂) → O–SiMe₂R* + HNMe₂", "note": "This layer is overcrowded: in rev-vdW-DF2 that of 2.61 per nm², at -2.08 eV a molecule, is lower even per area.", "rev-vdW-DF2": -1.72, "r²SCAN+rVV10": -1.78, "optB88-vdW": -2.45, "BEEF-vdW": -1.19}], "agreement": {"margin": 0.1, "all methods": {"on_each_member's_sign": {"agree": 2, "disagree": 0}, "on_each_pair's_order": {"agree": 1, "disagree": 0}}, "r²SCAN+rVV10 against rev-vdW-DF2": {"on_each_member's_sign": {"agree": 2, "disagree": 0}, "on_each_pair's_order": {"agree": 1, "disagree": 0}, "mean_difference": -0.03, "mean_absolute_difference_as_percent_of_the_mean_size": 1.4, "mean_absolute_difference_in_changes_between_members_as_percent_of_their_mean_size": 8.3}, "optB88-vdW against rev-vdW-DF2": {"on_each_member's_sign": {"agree": 2, "disagree": 0}, "on_each_pair's_order": {"agree": 1, "disagree": 0}, "mean_difference": -0.71, "mean_absolute_difference_as_percent_of_the_mean_size": 34.1, "mean_absolute_difference_in_changes_between_members_as_percent_of_their_mean_size": 5.6}, "BEEF-vdW against rev-vdW-DF2": {"on_each_member's_sign": {"agree": 2, "disagree": 0}, "on_each_pair's_order": {"agree": 1, "disagree": 0}, "mean_difference": 0.585, "mean_absolute_difference_as_percent_of_the_mean_size": 28.1, "mean_absolute_difference_in_changes_between_members_as_percent_of_their_mean_size": 15.3}}}, {"quantity": "the change of work function, in eV", "methods_and_checks": ["Plane-wave PAW DFT in VASP 6.6.1, at 0 K with no vibrations. rev-vdW-DF2 relaxed the structures, and r²SCAN+rVV10, optB88-vdW and BEEF-vdW are single points on those. These calculations missed our marks against measured monolayers, as their changes of work function are off by 69 to 87%, mostly too negative, and their energies are unchecked. A second, harder search of 55 random layers found a packing over 0.1 eV lower for 3 of them, by up to 0.3 eV (16%). It moved their changes of work function, which depend strongly on the packing, by about 0.14 eV (12%) on average, and by up to 1.6 eV."], "members": [{"member": "O–H* + R–Si(OH)₃ → O–Si(OH)₂R* + H₂O", "rev-vdW-DF2": 0.01, "r²SCAN+rVV10": 0.04, "optB88-vdW": 0.01, "BEEF-vdW": -0.01}, {"member": "O–H* + R–SiMe₂(NMe₂) → O–SiMe₂R* + HNMe₂", "note": "This layer is overcrowded: in rev-vdW-DF2 that of 2.61 per nm², at -2.08 eV a molecule, is lower even per area.", "rev-vdW-DF2": -0.3, "r²SCAN+rVV10": -0.26, "optB88-vdW": -0.3, "BEEF-vdW": -0.33}], "agreement": {"margin": 0.3, "all methods": {"on_each_member's_sign": {"agree": 0, "disagree": 0, "too_close_to_tell": 2}, "on_each_pair's_order": {"agree": 0, "disagree": 0, "too_close_to_tell": 1}}, "r²SCAN+rVV10 against rev-vdW-DF2": {"on_each_member's_sign": {"agree": 0, "disagree": 0, "too_close_to_tell": 2}, "on_each_pair's_order": {"agree": 0, "disagree": 0, "too_close_to_tell": 1}, "mean_difference": 0.035, "mean_absolute_difference_as_percent_of_the_mean_size": null, "mean_absolute_difference_in_changes_between_members_as_percent_of_their_mean_size": 3.2}, "optB88-vdW against rev-vdW-DF2": {"on_each_member's_sign": {"agree": 0, "disagree": 0, "too_close_to_tell": 2}, "on_each_pair's_order": {"agree": 1, "disagree": 0}, "mean_difference": 0.0, "mean_absolute_difference_as_percent_of_the_mean_size": null, "mean_absolute_difference_in_changes_between_members_as_percent_of_their_mean_size": 0.0}, "BEEF-vdW against rev-vdW-DF2": {"on_each_member's_sign": {"agree": 0, "disagree": 0, "too_close_to_tell": 2}, "on_each_pair's_order": {"agree": 1, "disagree": 0}, "mean_difference": -0.025, "mean_absolute_difference_as_percent_of_the_mean_size": null, "mean_absolute_difference_in_changes_between_members_as_percent_of_their_mean_size": 3.2}}}]}